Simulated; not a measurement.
{"formula": "Cs2LiAu3F12", "space_group": "R-3", "property": "effective masses", "method": {"name": "r²SCAN without spin–orbit coupling or phonons, as the bare bands' conductivity masses, averaged over each edge's carriers at 300 K", "program": "The DFT code and BoltzTraP2 26.3.1"}, "notes": ["A carrier's mass is the harmonic mean over directions.", "The distance to the next band is the least at one k-point, among the states within 0.1 eV of the edge.", "Spin–orbit coupling on its heavy atoms can change the masses markedly.", "Spin–orbit coupling splits a degenerate valence top, and can make the holes' density-of-states mass lighter.", "Coordinates of k are in the reciprocal axes of the conventional cell.", "The remaining notes are on the crystal's structure and ground state.", "In our tests on compounds of Rh, Ir, Pd, Pt or Au with oxygen or a halogen, the gap in r²SCAN was typically 30 to 50% narrower than HSE06's, which may itself be too wide.", "With spin–orbit coupling a gap in r²SCAN is usually too narrow, so it needn't be nearer the real one than the gap without."], "caution": "Some of these results are doubtful; see the notes after them.", "structure": {"cell": {"a": 7.984, "c": 16.705}, "sites": [["Cs", "6c", 0, 0, 0.3696], ["Li", "3a", 0, 0, 0], ["Au", "9d", 0.5, 0, 0.5], ["F", "18f", 0.0139, 0.218, 0.9289], ["F", "18f", 0.0583, 0.6006, 0.897]], "relaxed_in": "r²SCAN", "starting_structure": "a guess, made by putting other elements into another crystal's structure, and relaxing or resizing it with learned potentials"}, "values": {"electron_mass_mₑ": 15, "electron_masses_by_direction_mₑ": {"in the ab plane": 28, "along c": 7.6}, "electron_density_of_states_mass_mₑ": 21, "effective_density_of_conduction_states_at_300_K_per_cm3": 2.3e+21, "conduction_bottom_at": "zone-boundary point k = (0, 0.5, 1)", "distance_to_the_next_conduction_band_eV": 0.0, "hole_mass_mₑ": 4.6, "hole_masses_by_direction_mₑ": {"in the ab plane": 3.6, "along c": 10}, "hole_density_of_states_mass_mₑ": 11, "effective_density_of_valence_states_at_300_K_per_cm3": 8.6e+20, "valence_top_at": "Γ", "distance_to_the_next_valence_band_eV": 0.0}, "ground_state": {"method": "r²SCAN", "program": "dft", "energy_above_hull_meV_per_atom": 0, "magnetic_order": "none"}, "notes_on_the_results": {"notes": ["Two bands meet at the valence top, to within 5 meV."], "on_the_method": {"known_error": "We have no test on bands as narrow as its electrons' and holes', whose masses depend strongly on the functional, and whose real carriers often hop as small polarons."}}, "run_times": {"this_property": ["r²SCAN single point with band energies, 5 runs (18 atoms, 50 k-points): from 17 s (bands at 30 k-points) to 73 s (bands at 320 k-points) on 16 vCPUs (Intel Xeon), summing to 3.7 min.", "r²SCAN single point with band energies (18 atoms, 50 k-points, bands at 14 k-points): 12 s on 4 vCPUs (Intel Xeon).", "BoltzTraP2, band interpolation and Boltzmann transport (18 atoms, 11 bands, 508 irreducible k-points): 19 s on 4 vCPUs (Intel Xeon).", "Together these used 62 vCPU-minutes."]}}